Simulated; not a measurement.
{"formula": "SrMn5As3", "space_group": "Cmcm", "property": "magnetic ground state among collinear orders", "method": {"name": "r²SCAN", "program": "dft", "known_error": "On metals of V to Ni other than oxides and halides in our tests, it told rightly whether a magnet has a net moment or is an antiferromagnet in 82 of 96, made strong magnets' net moments 14% too large on average, and gave moments to 13 of 22 that have no magnetic order. Its competing phases and elements may have used any of our builds. Put on one zero, their energies agreed within 0.13 meV per atom in nine of ten, but about one magnetic run in fifty ended in another state."}, "notes": ["The moments are spins alone, and a site's is that within a sphere whose radius is about 0.4 of its atom's shortest bond.", "A label such as Mn1 counts that element's sites, in the structure's order.", "Plain r²SCAN's moments in the antiferromagnetic metals that we tested were about right where the measured ones are large, but 1 to 2 μB too high where those are about 2 μB or less. Plain r²SCAN also gives moments, small or large, to many metals that have no magnetic order.", "r²SCAN's large moments on Mn made several metals' volumes over 5% too large in our tests."], "caution": "Some of these results are doubtful; see the notes after them.", "structure": {"cell": {"a": 4.049, "b": 13.157, "c": 12.271}, "sites": [["Sr", "4c", 0, 0.1605, 0.25], ["Mn", "4a", 0, 0, 0], ["Mn", "8f", 0, 0.1923, 0.556], ["Mn", "8f", 0, 0.4429, 0.1418], ["As", "4c", 0, 0.8795, 0.25], ["As", "8f", 0, 0.3782, 0.5533]], "relaxed_in": "r²SCAN", "starting_structure": "a guess, made by putting other elements into another crystal's structure, and relaxing or resizing it with learned potentials"}, "values": {"magnetic_order": "antiferromagnetic", "kind_of_order_is_decided_in_this_method": true, "net_moment_μB_per_formula_unit": 0.0, "site_moments_μB": {"Sr": [0.04, -0.04], "Mn1": [3.7, -3.7], "Mn2": [3.53, -3.53], "Mn3": [3.48, -3.48]}, "list_of_orders": [{"order": "the ground state's order (spins opposed in none of the Mn1–Mn2 pairs at 2.62 Å, none of the Mn3–Mn3 pairs at 2.65 Å, all of the Mn1–Mn3 pairs at 2.77 Å and all of the Mn2–Mn2 pairs at 2.88 Å)", "energy_meV_per_magnetic_atom": -288}, {"order": "spins opposed in none of the Mn1–Mn2 pairs at 2.62 Å, all of the Mn3–Mn3 pairs at 2.65 Å, all of the Mn1–Mn3 pairs at 2.77 Å and all of the Mn2–Mn2 pairs at 2.88 Å", "energy_meV_per_magnetic_atom": -249}, {"order": "spins opposed in none of the Mn1–Mn2 pairs at 2.62 Å, none of the Mn3–Mn3 pairs at 2.65 Å, all of the Mn1–Mn3 pairs at 2.77 Å and none of the Mn2–Mn2 pairs at 2.88 Å", "energy_meV_per_magnetic_atom": -228}, {"order": "spins opposed in all of the Mn1–Mn2 pairs at 2.62 Å, all of the Mn3–Mn3 pairs at 2.65 Å, all of the Mn1–Mn3 pairs at 2.77 Å and all of the Mn2–Mn2 pairs at 2.88 Å", "energy_meV_per_magnetic_atom": -222}, {"order": "parallel spins", "energy_meV_per_magnetic_atom": 0}]}, "ground_state": {"method": "r²SCAN", "program": "dft", "energy_above_hull_meV_per_atom": 97}, "notes_on_the_results": {"notes": ["By their coarse meshes of k-points, the list's energies can be several meV off.", "Spins are parallel out to 2.65 Å, and opposed in all of the Mn1–Mn3 pairs at 2.77 Å and in all of the Mn2–Mn2 pairs at 2.88 Å. The spins form alternating (100) layers, 2.0 Å apart.", "This is the lowest state found from 89 collinear starts. The list's distances and energies, per Mn, are from rougher runs with fewer k-points, on one structure close to the final one. With the two compared states relaxed and with the full k-points, this state lies 220 meV per Mn below parallel spins. The list leaves out further states, from −225 up."]}}